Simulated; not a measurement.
{"material": "Pm-3m NdHg(110) on Pnma BaCu₂Se₂(001)", "family": "metals on semiconductors and insulators", "design": {"substrate": "BaCu2Se2", "film": "NdHg", "fit": 1}, "method": "One abrupt interface between two stoichiometric slabs in vacuum, at 0 K, with the film strained to the substrate. Indices are on the axes of each space group's standard setting. Each crystal was relaxed beforehand in r²SCAN+rVV10 in VASP. The learned potential PET-MAD ranked its faces and endings, and with D3 chose the arrangement, and but for magnetic metals and some other magnets set the film's thinning and inner displacements and each slab's far face, which DFT holds as they are. r²SCAN+rVV10 in our DFT code (PAW, 480 eV, dipole correction) relaxed up to 6 Å on each side of the interface, and the same atoms of each slab alone, for up to three pairs of endings. The values are those of the pair with the highest work of separation less the cost of its two cuts, which is the potential's less what the bare slabs gain in DFT. Band edges are those of the unstrained bulk crystals in HSE06, plus any spin–orbit shift from r²SCAN in VASP, lined up by the atoms' potentials in each slab's middle, and followed to the interface along any field there.", "check_against_measurements": {"summary": "The barriers were compared with published measurements on 249 pairs, whatever face was measured and with a pair's two barriers related by its measured gap, and were 0.45 eV off for electrons and 0.53 for holes (root mean square), with the largest misses on wide gaps. Their differences between two substrates under one metal beat predicting none, though for electrons only narrowly without the gaps of over 5 eV, but those between two metals on one substrate didn't: they were 0.44 eV off against 0.38, though 70% of those measured at 0.2 eV or more had the right sign. The works were compared with those of 62 pairs, mostly from liquid drops on ceramics or glass and then raised by 28% (the median by which the solid metals' calculated surface energies exceed their liquids' measured surface tensions), and were 0.76 J/m² too high on average, most of all on nitrides, SiC and diamond, and their differences were worse than predicting none (1.04 against 0.54 J/m²). The dipole is unchecked. Where two metals' barriers were calculated to differ by 0.65 eV or more, the measured difference was typically a third of that, so a ranking of metals is the calculation's, and may not hold in real contacts. The 25 electron barriers that were calculated at 0.6 eV or less, with 1.5 eV or more for holes, were 0.5 eV too low on average. About a fifth of the library was added after this comparison: most of its magnets, ordered alloys and semimetals, every crystal of over 24 atoms, and those with Pr, Nd or a noble gas. Eleven electron barriers with those metals, seven of them Cr's, were then 0.77 eV off, or 0.43 without Cr on BN, which was 2.2 eV too low. Three more were stopped unfinished.", "properties": {"electron barrier": {"bar": "missed, with an error in a change of substrate of 0.63 eV, against a bar of 0.40 and 1.31 for predicting no change", "least_change_taken_as_resolved": "0.65 eV"}, "hole barrier": {"bar": "missed, with an error in a change of substrate of 0.80 eV, against a bar of 0.40 and 1.71 for predicting no change", "least_change_taken_as_resolved": "0.8 eV"}}, "failed": {"a barrier's change between two metals on one substrate": "an error of 0.44 eV, against a bar of 0.40 and 0.38 for predicting no change", "work of separation": "an error in a change of 1.04 J/m², against a bar of 0.45 and 0.54 for predicting no change"}}, "known_limit": "Against measurements of liquid metals on crystals with a gap, this method's works of separation did worse than predicting no change. They are those of ideal, clean faces, and can be many times the measured ones, above all on diamond, SiC and nitrides.", "warnings": ["The 4f electrons of Nd are held in the core, as for a trivalent atom, by pslibrary's PAW files with an added f projector that was set by agreement with VASP.", "Nothing tests how far the two crystals would react in time, or whether this interface could be grown. Other faces, endings or oxygen contents can give very different values."], "caution": "Some of these results are doubtful; see the notes after them.", "substrate": {"formula": "BaCu2Se2", "space_group": "Pnma", "lattice_lengths_A": [9.511, 4.175, 10.752], "face": "(001)", "cells_in_the_ending": 1, "outer_planes_before_relaxing": "Cu, CuSe at 0.8 Å, CuSe at 1.6 Å, Cu at 2.4 Å", "on_the_relaxed_bare_face": "each element's outermost atom lies at a depth of 0.0 Å for Se, 0.4 Å for Cu and 3.4 Å for Ba", "hse06_gap_eV": 1.69, "r2scan_rvv10_gap_without_spin_orbit_coupling_eV": 1.0, "spin_orbit_coupling_included": true, "bare_ionisation_energy_eV": 5.49, "bare_electron_affinity_eV": 3.8}, "film": {"formula": "NdHg", "space_group": "Pm-3m", "lattice_lengths_A": [3.8, 3.8, 3.8], "face": "(110)", "cells_in_the_ending": 1, "outer_planes_before_relaxing": "NdHg, NdHg at 2.7 Å", "on_the_relaxed_bare_face": "each element's outermost atom lies at a depth of 0.0 Å for Nd and 0.2 Å for Hg", "note": "The lattice lengths are the unstrained crystal's, and the bare levels the strained film's.", "bare_work_function_eV": 3.41}, "fit": "6 cells of NdHg(110) on 3 of BaCu₂Se₂(001), with [1-10] along [1-10], in 119.1 Å² and 210 atoms; the film is strained by +0.7% and −3.5% in the plane and +1.2% along its normal", "values": {"electron_barrier_eV": 0.81, "hole_barrier_eV": 0.88, "work_of_separation_J_per_m2": 2.2, "shortest_distance_across_A": 2.56, "interface_dipole_eV": -1.2}, "standard_errors": {}, "definitions": {"electron_barrier_eV": "The substrate's conduction edge less the Fermi level.", "hole_barrier_eV": "The Fermi level less the substrate's valence edge.", "work_of_separation_J_per_m2": "The energy to part the interface into two relaxed slabs, with the film still strained.", "shortest_distance_across_A": "The shortest distance between an atom of the substrate and one of the film.", "interface_dipole_eV": "How far joining raises the film's levels against the substrate's, from where a common vacuum level puts them."}, "search": ["the learned potential PET-MAD, with D3's dispersion, relaxed 30 placings of 3 pairs of endings, and has a work of separation of 2.25 J/m² for this one", "BaCu₂Se₂ ends, before relaxing and in one cell of its face, in Cu, CuSe at 0.8 Å, CuSe at 1.6 Å, Cu at 2.4 Å", "NdHg ends, before relaxing and in one cell of its face, in NdHg, NdHg at 2.7 Å", "the potential has no spin, and was given La in place of Nd"], "other_endings": ["in the same DFT with BaCu₂Se₂ ending in CuSe, Cu at 0.8 Å, BaSe at 1.4 Å, which ranks 0.68 J/m² behind: electron barrier 0.92 eV, hole barrier 0.77 eV, dipole −0.74 eV and work of separation 1.49 J/m², with a bare ionisation energy of 4.92 eV for BaCu₂Se₂ and Hg–Cu nearest across (its joined cell's furthest atom, of Cu, moved 3.06 Å; less sure, for a rearranged joined cell, a rearranged bare slab and a slab that may have changed form)", "in the same DFT with BaCu₂Se₂ ending in BaSe, BaSe at 1.7 Å, Cu at 2.4 Å, which ranks 1.45 J/m² behind: electron barrier 0.65 eV, hole barrier 1.04 eV, dipole +1.21 eV and work of separation 0.75 J/m², with a bare ionisation energy of 3.24 eV for BaCu₂Se₂ and Nd–Se nearest across (its joined cell's furthest atom, of Nd, moved 0.70 Å; less sure, for states deep in a bare slab's gap and a slab that may have changed form)"], "bonding": "shortest distance across 2.56 Å (Hg–Cu, the film's atom first); contacts within 1.17 times their covalent radii and 0.7 Å of both atoms' shortest: Hg–Cu 6.7 per nm² at 2.56–2.74 Å, Nd–Se 10.1 per nm² at 2.83–3.54 Å, Nd–Cu 11.8 per nm² at 2.87–3.46 Å", "structure": {"cell_A": [[4.175, 9.511, 0.0], [-12.526, 0.0, 0.0], [0.0, 0.0, 53.76]], "symbols": "Se Ba Ba Se Cu Cu Se Se Cu Cu Se Ba Ba Se Cu Cu Se Se Cu Cu Se Ba Ba Se Cu Cu Se Se Cu Cu Se Ba Ba Se Cu Cu Se Se Cu Cu Se Ba Ba Se Cu Cu Se Se Cu Cu Se Ba Ba Se Cu Cu Se Se Cu Cu Se Ba Ba Se Cu Cu Se Se Cu Cu Se Ba Ba Se Cu Cu Se Se Cu Cu Se Ba Ba Se Cu Cu Se Se Cu Cu Se Ba Ba Se Cu Cu Se Se Cu Cu Se Ba Ba Se Cu Cu Se Se Cu Cu Se Ba Ba Se Cu Cu Se Se Cu Cu Se Ba Ba Se Cu Cu Se Se Cu Cu Se Ba Ba Se Cu Cu Se Se Cu Cu Se Ba Ba Se Cu Cu Se Se Cu Cu Nd Hg Nd Hg Nd Hg Nd Hg Nd Hg Nd Hg Nd Hg Nd Hg Nd Hg Nd Hg Nd Hg Nd Hg Nd Hg Nd Hg Nd Hg Nd Hg Nd Hg Nd Hg Nd Hg Nd Hg Nd Hg Nd Hg Nd Hg Nd Hg Nd Hg Nd Hg Nd Hg Nd Hg Nd Hg Nd Hg", "substrate_atoms": 150, "positions_from_the_learned_potential_A": [[-5.22, 9.41, 7.25], [-7.31, 2.26, 7.48], [-7.31, 7.34, 8.75], [-5.22, 4.64, 8.83], [-5.22, 0.48, 9.58], [-7.31, 4.06, 10.24], [-7.31, 1.54, 10.4], [-5.22, 7.98, 11.14], [-5.22, 5.47, 11.19], [-7.3, 8.92, 11.98], [-7.31, 4.96, 12.56], [-5.22, 2.3, 12.65], [-5.22, 7.05, 14.21], [-7.31, 0.21, 14.29], [-7.31, 4.23, 14.92], [-5.22, 0.74, 15.65], [-5.22, 3.24, 15.69], [-7.31, 6.27, 16.54], [-7.31, 8.77, 16.58], [-5.22, 5.28, 17.31], [-5.22, 9.3, 17.94], [-7.31, 2.46, 18.02], [-7.31, 7.21, 19.58], [-5.22, 4.55, 19.67], [-5.22, 0.52, 20.29], [-7.31, 4.02, 21.02], [-7.31, 1.51, 21.07], [-5.22, 8.0, 21.91], [-5.22, 5.49, 21.96], [-7.31, 8.99, 22.69], [-7.31, 4.96, 23.31], [-5.22, 2.3, 23.4], [-5.22, 7.05, 24.96], [-7.31, 0.21, 25.04], [-7.31, 4.23, 25.67], [-5.22, 0.74, 26.4], [-5.22, 3.24, 26.45], [-7.31, 6.27, 27.29], [-7.31, 8.77, 27.33], [-5.22, 5.28, 28.06], [-5.21, 9.4, 28.81], [-7.31, 2.5, 28.78], [-7.33, 7.26, 30.31], [-5.2, 4.56, 30.38], [-5.19, 0.76, 31.08], [-7.24, 4.3, 31.82], [-7.27, 1.73, 32.05], [-5.1, 7.8, 32.61], [-5.12, 5.27, 32.82], [-7.26, 6.15, 33.53], [-1.05, 9.41, 7.25], [-3.13, 2.26, 7.48], [-3.13, 7.34, 8.75], [-1.04, 4.64, 8.83], [-1.04, 0.48, 9.58], [-3.13, 4.06, 10.24], [-3.13, 1.54, 10.4], [-1.04, 7.98, 11.14], [-1.04, 5.47, 11.19], [-3.13, 8.92, 11.98], [-3.13, 4.96, 12.56], [-1.04, 2.3, 12.65], [-1.04, 7.05, 14.21], [-3.13, 0.21, 14.29], [-3.13, 4.23, 14.92], [-1.04, 0.74, 15.65], [-1.04, 3.24, 15.69], [-3.13, 6.27, 16.54], [-3.13, 8.77, 16.58], [-1.04, 5.28, 17.31], [-1.04, 9.3, 17.94], [-3.13, 2.46, 18.02], [-3.13, 7.21, 19.58], [-1.04, 4.55, 19.67], [-1.04, 0.52, 20.29], [-3.13, 4.02, 21.02], [-3.13, 1.51, 21.07], [-1.04, 8.0, 21.91], [-1.04, 5.49, 21.96], [-3.13, 8.99, 22.69], [-3.13, 4.96, 23.31], [-1.04, 2.3, 23.4], [-1.04, 7.05, 24.96], [-3.13, 0.21, 25.04], [-3.13, 4.23, 25.67], [-1.04, 0.74, 26.4], [-1.04, 3.24, 26.45], [-3.13, 6.27, 27.29], [-3.13, 8.77, 27.33], [-1.04, 5.28, 28.06], [-1.04, 9.37, 28.79], [-3.13, 2.49, 28.7], [-3.14, 7.18, 30.23], [-1.11, 4.44, 30.39], [-1.0, 0.55, 31.02], [-3.16, 4.22, 31.84], [-3.05, 1.67, 31.84], [-1.06, 7.35, 32.6], [-1.0, 4.69, 32.85], [-6.09, 0.04, 33.36], [3.13, 9.41, 7.25], [-11.48, 2.26, 7.48], [1.04, 7.34, 8.75], [-9.39, 4.64, 8.83], [-9.39, 0.48, 9.58], [1.04, 4.06, 10.24], [-11.48, 1.54, 10.4], [3.13, 7.98, 11.14], [-9.39, 5.47, 11.19], [1.05, 8.92, 11.98], [1.04, 4.96, 12.56], [-9.39, 2.3, 12.65], [-9.39, 7.05, 14.21], [-11.48, 0.21, 14.29], [1.04, 4.23, 14.92], [-9.39, 0.74, 15.65], [-9.39, 3.24, 15.69], [1.04, 6.27, 16.54], [1.04, 8.77, 16.58], [-9.39, 5.28, 17.31], [3.13, 9.3, 17.94], [1.04, 2.46, 18.02], [1.04, 7.21, 19.58], [-9.39, 4.55, 19.67], [-9.39, 0.52, 20.29], [1.04, 4.02, 21.02], [-11.48, 1.51, 21.07], [3.13, 8.0, 21.91], [-9.39, 5.49, 21.96], [1.04, 8.99, 22.69], [1.04, 4.96, 23.31], [-9.39, 2.3, 23.4], [-9.39, 7.05, 24.96], [-11.48, 0.21, 25.04], [1.04, 4.23, 25.67], [-9.39, 0.74, 26.4], [-9.39, 3.24, 26.45], [1.04, 6.27, 27.29], [1.04, 8.77, 27.33], [-9.39, 5.28, 28.06], [3.12, 9.32, 28.72], [1.05, 2.49, 28.89], [1.0, 7.01, 30.23], [-9.33, 4.52, 30.35], [-9.33, 0.49, 31.35], [1.34, 3.76, 32.75], [-11.48, 1.36, 32.12], [2.8, 7.98, 32.65], [-9.42, 5.47, 32.57], [0.55, 9.12, 32.96], [-1.36, 0.92, 46.51], [-2.05, 4.09, 46.09], [-0.3, 3.3, 43.38], [-3.09, 1.71, 43.84], [-1.35, 0.93, 40.67], [-2.05, 4.1, 40.67], [-0.48, 3.04, 37.97], [-3.43, 1.85, 37.44], [-1.24, 1.06, 34.21], [-1.84, 4.07, 35.3], [0.73, 5.67, 46.51], [0.04, 8.84, 46.09], [1.78, 8.05, 43.38], [-1.0, 6.47, 43.84], [0.73, 5.68, 40.67], [0.04, 8.85, 40.67], [1.86, 8.38, 37.88], [-0.77, 6.35, 37.5], [0.99, 6.25, 34.61], [-0.1, 9.19, 35.5], [-4.84, 2.5, 46.51], [-5.53, 5.67, 46.09], [-3.78, 4.88, 43.38], [-6.57, 3.3, 43.84], [-4.83, 2.51, 40.67], [-5.53, 5.68, 40.67], [-3.7, 5.01, 37.94], [-6.32, 3.05, 37.43], [-4.76, 2.66, 34.19], [-5.72, 5.47, 35.51], [-2.75, 7.26, 46.51], [-7.62, 0.92, 46.09], [-5.87, 0.13, 43.38], [-4.48, 8.05, 43.84], [-2.75, 7.27, 40.67], [-7.62, 0.93, 40.67], [-1.85, 9.35, 38.07], [-4.8, 8.09, 37.57], [-3.05, 6.91, 34.66], [-7.44, 0.71, 35.5], [-8.32, 4.09, 46.51], [-9.01, 7.26, 46.09], [-7.26, 6.47, 43.38], [-10.05, 4.88, 43.84], [-8.31, 4.1, 40.67], [-9.01, 7.27, 40.67], [-7.41, 6.09, 38.01], [2.12, 5.07, 37.62], [-8.39, 3.62, 34.53], [-8.66, 7.28, 35.51], [-6.23, 8.84, 46.51], [-11.1, 2.5, 46.09], [-9.35, 1.71, 43.38], [-12.13, 0.13, 43.84], [-6.22, 8.85, 40.67], [-11.1, 2.51, 40.67], [-9.33, 2.01, 37.85], [-7.69, 9.48, 37.78], [-6.26, 9.32, 34.76], [1.15, 2.99, 35.36]], "relaxed_positions_A": [[-5.22, 9.41, 7.25], [-7.31, 2.26, 7.48], [-7.31, 7.34, 8.75], [-5.22, 4.64, 8.83], [-5.22, 0.48, 9.58], [-7.31, 4.06, 10.24], [-7.31, 1.54, 10.4], [-5.22, 7.98, 11.14], [-5.22, 5.47, 11.19], [-7.3, 8.92, 11.98], [-7.31, 4.96, 12.56], [-5.22, 2.3, 12.65], [-5.22, 7.05, 14.21], [-7.31, 0.21, 14.29], [-7.31, 4.23, 14.92], [-5.22, 0.74, 15.65], [-5.22, 3.24, 15.69], [-7.31, 6.27, 16.54], [-7.31, 8.77, 16.58], [-5.22, 5.28, 17.31], [-5.22, 9.3, 17.94], [-7.31, 2.46, 18.02], [-7.31, 7.21, 19.58], [-5.22, 4.55, 19.67], [-5.22, 0.52, 20.29], [-7.31, 4.02, 21.02], [-7.31, 1.51, 21.07], [-5.22, 8.0, 21.91], [-5.22, 5.49, 21.96], [-7.31, 8.99, 22.69], [-7.31, 4.96, 23.31], [-5.22, 2.3, 23.4], [-5.22, 7.05, 24.96], [-7.31, 0.21, 25.04], [-7.31, 4.23, 25.67], [-5.22, 0.74, 26.4], [-5.22, 3.24, 26.45], [-7.31, 6.27, 27.29], [-7.31, 8.77, 27.33], [-5.22, 5.28, 28.06], [-5.22, 9.38, 28.76], [-7.31, 2.48, 28.83], [-7.34, 7.24, 30.34], [-5.22, 4.56, 30.38], [-5.19, 0.73, 31.17], [-7.24, 4.27, 31.93], [-7.25, 1.74, 32.1], [-5.13, 7.77, 32.67], [-5.09, 5.24, 32.83], [-7.23, 6.19, 33.5], [-1.05, 9.41, 7.25], [-3.13, 2.26, 7.48], [-3.13, 7.34, 8.75], [-1.04, 4.64, 8.83], [-1.04, 0.48, 9.58], [-3.13, 4.06, 10.24], [-3.13, 1.54, 10.4], [-1.04, 7.98, 11.14], [-1.04, 5.47, 11.19], [-3.13, 8.92, 11.98], [-3.13, 4.96, 12.56], [-1.04, 2.3, 12.65], [-1.04, 7.05, 14.21], [-3.13, 0.21, 14.29], [-3.13, 4.23, 14.92], [-1.04, 0.74, 15.65], [-1.04, 3.24, 15.69], [-3.13, 6.27, 16.54], [-3.13, 8.77, 16.58], [-1.04, 5.28, 17.31], [-1.04, 9.3, 17.94], [-3.13, 2.46, 18.02], [-3.13, 7.21, 19.58], [-1.04, 4.55, 19.67], [-1.04, 0.52, 20.29], [-3.13, 4.02, 21.02], [-3.13, 1.51, 21.07], [-1.04, 8.0, 21.91], [-1.04, 5.49, 21.96], [-3.13, 8.99, 22.69], [-3.13, 4.96, 23.31], [-1.04, 2.3, 23.4], [-1.04, 7.05, 24.96], [-3.13, 0.21, 25.04], [-3.13, 4.23, 25.67], [-1.04, 0.74, 26.4], [-1.04, 3.24, 26.45], [-3.13, 6.27, 27.29], [-3.13, 8.77, 27.33], [-1.04, 5.28, 28.06], [-1.04, 9.35, 28.79], [-3.13, 2.48, 28.75], [-3.17, 7.18, 30.26], [-1.13, 4.44, 30.36], [-1.02, 0.52, 31.1], [-3.16, 4.19, 31.87], [-3.04, 1.69, 31.89], [-1.08, 7.36, 32.6], [-0.98, 4.67, 32.82], [-6.02, 0.06, 33.47], [3.13, 9.41, 7.25], [-11.48, 2.26, 7.48], [1.04, 7.34, 8.75], [-9.39, 4.64, 8.83], [-9.39, 0.48, 9.58], [1.04, 4.06, 10.24], [-11.48, 1.54, 10.4], [3.13, 7.98, 11.14], [-9.39, 5.47, 11.19], [1.05, 8.92, 11.98], [1.04, 4.96, 12.56], [-9.39, 2.3, 12.65], [-9.39, 7.05, 14.21], [-11.48, 0.21, 14.29], [1.04, 4.23, 14.92], [-9.39, 0.74, 15.65], [-9.39, 3.24, 15.69], [1.04, 6.27, 16.54], [1.04, 8.77, 16.58], [-9.39, 5.28, 17.31], [3.13, 9.3, 17.94], [1.04, 2.46, 18.02], [1.04, 7.21, 19.58], [-9.39, 4.55, 19.67], [-9.39, 0.52, 20.29], [1.04, 4.02, 21.02], [-11.48, 1.51, 21.07], [3.13, 8.0, 21.91], [-9.39, 5.49, 21.96], [1.04, 8.99, 22.69], [1.04, 4.96, 23.31], [-9.39, 2.3, 23.4], [-9.39, 7.05, 24.96], [-11.48, 0.21, 25.04], [1.04, 4.23, 25.67], [-9.39, 0.74, 26.4], [-9.39, 3.24, 26.45], [1.04, 6.27, 27.29], [1.04, 8.77, 27.33], [-9.39, 5.28, 28.06], [3.11, 9.32, 28.74], [1.06, 2.47, 28.94], [0.99, 6.98, 30.26], [-9.34, 4.51, 30.33], [-9.32, 0.53, 31.6], [1.39, 3.74, 32.76], [-11.53, 1.34, 32.22], [2.79, 7.95, 32.63], [-9.4, 5.43, 32.6], [0.56, 9.1, 32.96], [-1.38, 0.93, 46.3], [-2.07, 4.1, 45.88], [-0.32, 3.31, 43.16], [-3.11, 1.73, 43.62], [-1.37, 0.94, 40.46], [-2.07, 4.11, 40.46], [-0.45, 3.15, 37.8], [-3.37, 1.86, 37.41], [-1.27, 0.9, 34.34], [-1.82, 4.04, 35.2], [0.71, 5.69, 46.3], [0.02, 8.86, 45.88], [1.76, 8.07, 43.16], [-1.02, 6.48, 43.62], [0.72, 5.7, 40.46], [0.02, 8.87, 40.46], [1.84, 8.29, 37.76], [-0.83, 6.41, 37.3], [0.95, 6.19, 34.57], [-0.03, 9.18, 35.49], [-4.86, 2.52, 46.3], [-5.55, 5.69, 45.88], [-3.8, 4.9, 43.16], [-6.59, 3.31, 43.62], [-4.85, 2.53, 40.46], [-5.55, 5.7, 40.46], [-3.69, 5.02, 37.84], [-6.33, 3.12, 37.4], [-4.61, 2.66, 34.26], [-5.68, 5.48, 35.47], [-2.77, 7.27, 46.3], [-7.64, 0.93, 45.88], [-5.89, 0.14, 43.16], [-4.5, 8.07, 43.62], [-2.76, 7.28, 40.46], [-7.64, 0.94, 40.46], [-1.82, 9.46, 37.91], [-4.72, 8.11, 37.48], [-3.01, 6.91, 34.68], [-7.48, 0.8, 35.44], [-8.34, 4.1, 46.3], [-9.03, 7.27, 45.88], [-7.28, 6.48, 43.16], [-10.07, 4.9, 43.62], [-8.33, 4.11, 40.46], [-9.03, 7.28, 40.46], [-7.36, 6.27, 37.86], [2.19, 5.08, 37.47], [-8.32, 3.78, 34.69], [-8.68, 7.29, 35.4], [-6.25, 8.86, 46.3], [-11.12, 2.52, 45.88], [-9.37, 1.73, 43.16], [-12.15, 0.14, 43.62], [-6.24, 8.87, 40.46], [-11.12, 2.53, 40.46], [-9.37, 2.0, 37.7], [-7.74, 9.56, 37.7], [-6.2, 9.28, 34.81], [1.17, 2.94, 35.26]], "largest_force_eV_per_A": 0.066}, "notes_on_the_results": {"warnings": ["The joined cell has rearranged, moving an atom of Cu in BaCu₂Se₂ by 2.8 Å, and another search could end elsewhere.", "The crystals have begun to react or mix, and the values include that. These atoms have lost at least half of their shortest bonds to their own crystal, and are bonded to the other: 1 Cu of BaCu₂Se₂ (from Se to Hg).", "Alone, the slab of BaCu₂Se₂ has rearranged, moving an atom of Cu by 1.5 Å. Its bare levels are that slab's, and the work is measured against it.", "In the joined cell, through much of the slab of NdHg, some distances between neighbours have changed by about 0.4 Å beyond any strain, so it may no longer have the structure that is named."]}, "run_times": ["structure search with the learned potential PET-MAD and D3 (210 atoms): 379 s on 16 vCPUs (AMD EPYC).", "r²SCAN+rVV10 potentials and edges of a bulk crystal in our DFT code (20 atoms): 10 s on 16 vCPUs (AMD EPYC).", "HSE06 band edges of a bulk crystal in our DFT code (20 atoms): 23 s on 60 vCPUs (AMD EPYC).", "r²SCAN+rVV10 relaxation of a slab in our DFT code, 8 runs (60 to 210 atoms): 176 to 3,689 s each on 16 vCPUs (AMD EPYC, Intel Xeon).", "r²SCAN+rVV10 single point of a slab in our DFT code, 6 runs (150 to 210 atoms): 275 to 875 s each on 60 vCPUs (Intel Xeon).", "r²SCAN+rVV10 single point of a slab in our DFT code (60 atoms): 129 s on 16 vCPUs (Intel Xeon)."]}